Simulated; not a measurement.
{"material": "P6₃mc MoN(10-10) on C2/c V₂Se₉(110)", "family": "metals on semiconductors and insulators", "design": {"substrate": "V2Se9", "film": "MoN", "fit": 1}, "method": "One abrupt interface between two stoichiometric slabs in vacuum, at 0 K, with the film strained to the substrate. Indices are on the axes of each space group's standard setting. Each crystal was relaxed beforehand in r²SCAN+rVV10 in VASP. The learned potential PET-MAD ranked its faces and endings, and with D3 chose the arrangement, and but for magnetic metals and some other magnets set the film's thinning and inner displacements and each slab's far face, which DFT holds as they are. r²SCAN+rVV10 in our DFT code (PAW, 480 eV, dipole correction) relaxed up to 6 Å on each side of the interface, and the same atoms of each slab alone, for up to three pairs of endings. The values are those of the pair with the highest work of separation less the cost of its two cuts, which is the potential's less what the bare slabs gain in DFT. Band edges are those of the unstrained bulk crystals in HSE06, plus any spin–orbit shift from r²SCAN in VASP, lined up by the atoms' potentials in each slab's middle, and followed to the interface along any field there.", "check_against_measurements": {"summary": "The barriers were compared with published measurements on 249 pairs, whatever face was measured and with a pair's two barriers related by its measured gap, and were 0.45 eV off for electrons and 0.53 for holes (root mean square), with the largest misses on wide gaps. Their differences between two substrates under one metal beat predicting none, though for electrons only narrowly without the gaps of over 5 eV, but those between two metals on one substrate didn't: they were 0.44 eV off against 0.38, though 70% of those measured at 0.2 eV or more had the right sign. The works were compared with those of 62 pairs, mostly from liquid drops on ceramics or glass and then raised by 28% (the median by which the solid metals' calculated surface energies exceed their liquids' measured surface tensions), and were 0.76 J/m² too high on average, most of all on nitrides, SiC and diamond, and their differences were worse than predicting none (1.04 against 0.54 J/m²). The dipole is unchecked. Where two metals' barriers were calculated to differ by 0.65 eV or more, the measured difference was typically a third of that, so a ranking of metals is the calculation's, and may not hold in real contacts. The 25 electron barriers that were calculated at 0.6 eV or less, with 1.5 eV or more for holes, were 0.5 eV too low on average. About a fifth of the library was added after this comparison: most of its magnets, ordered alloys and semimetals, every crystal of over 24 atoms, and those with Pr, Nd or a noble gas. Eleven electron barriers with those metals, seven of them Cr's, were then 0.77 eV off, or 0.43 without Cr on BN, which was 2.2 eV too low. Three more were stopped unfinished.", "properties": {"electron barrier": {"bar": "missed, with an error in a change of substrate of 0.63 eV, against a bar of 0.40 and 1.31 for predicting no change", "least_change_taken_as_resolved": "0.65 eV"}, "hole barrier": {"bar": "missed, with an error in a change of substrate of 0.80 eV, against a bar of 0.40 and 1.71 for predicting no change", "least_change_taken_as_resolved": "0.8 eV"}}, "failed": {"a barrier's change between two metals on one substrate": "an error of 0.44 eV, against a bar of 0.40 and 0.38 for predicting no change", "work of separation": "an error in a change of 1.04 J/m², against a bar of 0.45 and 0.54 for predicting no change"}}, "known_limit": "Against measurements of liquid metals on crystals with a gap, this method's works of separation did worse than predicting no change. They are those of ideal, clean faces, and can be many times the measured ones, above all on diamond, SiC and nitrides.", "warnings": ["Nothing tests how far the two crystals would react in time, or whether this interface could be grown. Other faces, endings or oxygen contents can give very different values."], "caution": "Some of these results are doubtful; see the notes after them.", "substrate": {"formula": "V2Se9", "space_group": "C2/c", "lattice_lengths_A": [10.542, 12.554, 8.15], "face": "(110)", "cells_in_the_ending": 1, "outer_planes_before_relaxing": "Se, Se at 0.7 Å, VSe at 1.1 Å, Se₄ at 2.4 Å (the cut goes through a plane of Se₂, and leaves it partly filled, with Se)", "on_the_relaxed_bare_face": "each element's outermost atom lies at a depth of 0.0 Å for Se and 1.7 Å for V", "hse06_gap_eV": 1.53, "r2scan_rvv10_gap_without_spin_orbit_coupling_eV": 0.8, "spin_orbit_coupling_included": true, "bare_ionisation_energy_eV": 5.75, "bare_electron_affinity_eV": 4.22}, "film": {"formula": "MoN", "space_group": "P6_3mc", "lattice_lengths_A": [5.733, 5.733, 5.637], "face": "(10-10)", "cells_in_the_ending": 1, "outer_planes_before_relaxing": "N₂, Mo₄ at 0.8 Å, N₂ at 1.7 Å, N₂ at 2.5 Å", "on_the_relaxed_bare_face": "each element's outermost atom lies at a depth of 0.0 Å for N and 0.7 Å for Mo", "note": "The lattice lengths are the unstrained crystal's, and the bare levels the strained film's.", "bare_work_function_eV": 4.47}, "fit": "2 cells of MoN(10-10) on 1 of V₂Se₉(110), with [1-21-3] along [001], in 66.6 Å² and 162 atoms; the film is strained by +4.2% and −1.0% in the plane and −0.9% along its normal", "values": {"electron_barrier_eV": 0.53, "hole_barrier_eV": 1.01, "work_of_separation_J_per_m2": 2.25, "shortest_distance_across_A": 1.98, "interface_dipole_eV": -0.28}, "standard_errors": {}, "definitions": {"electron_barrier_eV": "The substrate's conduction edge less the Fermi level.", "hole_barrier_eV": "The Fermi level less the substrate's valence edge.", "work_of_separation_J_per_m2": "The energy to part the interface into two relaxed slabs, with the film still strained.", "shortest_distance_across_A": "The shortest distance between an atom of the substrate and one of the film.", "interface_dipole_eV": "How far joining raises the film's levels against the substrate's, from where a common vacuum level puts them."}, "search": ["the learned potential PET-MAD, with D3's dispersion, relaxed 32 placings of 2 pairs of endings, and has a work of separation of 2.45 J/m² for this one", "V₂Se₉ ends, before relaxing and in one cell of its face, in Se, Se at 0.7 Å, VSe at 1.1 Å, Se₄ at 2.4 Å (the cut goes through a plane of Se₂, and leaves it partly filled, with Se)", "MoN ends, before relaxing and in one cell of its face, in N₂, Mo₄ at 0.8 Å, N₂ at 1.7 Å, N₂ at 2.5 Å"], "other_endings": ["in the same DFT with MoN ending in another arrangement of the same planes, which ranks 0.27 J/m² behind: electron barrier 0.90 eV, hole barrier 0.63 eV, dipole −0.72 eV and work of separation 1.99 J/m², with a bare work function of 4.40 eV for MoN and N–V nearest across (its joined cell's furthest atom, of Se, moved 1.68 Å; less sure, for states deep in a bare slab's gap, a rearranged joined cell, the start of a reaction or of mixing and a slab that may have changed form)"], "bonding": "shortest distance across 1.98 Å (N–V, the film's atom first); contacts within 1.17 times their covalent radii and 0.7 Å of both atoms' shortest: N–V 3.0 per nm² at 1.98–1.99 Å, Mo–Se 12.0 per nm² at 2.47–2.79 Å, Mo–V 1.5 per nm² at 2.49 Å", "structure": {"cell_A": [[8.15, 0.0, 0.0], [-0.555, 8.178, 0.0], [0.0, 0.0, 51.84]], "symbols": "Se Se V Se Se Se Se Se V Se Se Se Se V Se Se Se Se Se V Se Se Se Se V Se Se Se Se Se V Se Se Se Se V Se Se Se Se Se V Se Se Se Se V Se Se Se Se Se V Se Se Se Se V Se Se Se Se Se V Se Se N N Mo Mo Mo Mo N N N N Mo Mo Mo Mo N N N N Mo Mo Mo Mo N N N N Mo Mo Mo Mo N N N N Mo Mo Mo Mo N N N N Mo Mo Mo Mo N N N N Mo Mo Mo Mo N N N N Mo Mo Mo Mo N N N N Mo Mo Mo Mo N N N N Mo Mo Mo Mo N N N N Mo Mo Mo Mo N N N N Mo Mo Mo Mo N N", "substrate_atoms": 66, "positions_from_the_learned_potential_A": [[5.01, 5.8, 6.66], [3.11, 3.16, 7.5], [5.43, 4.1, 8.32], [7.03, 5.81, 7.77], [1.71, 4.21, 9.08], [5.54, 1.68, 8.66], [2.64, 7.87, 9.24], [1.18, 0.81, 9.21], [3.16, 2.19, 9.84], [7.37, 3.02, 9.47], [4.41, 4.62, 10.28], [0.35, 6.11, 11.34], [6.15, 7.09, 11.35], [2.14, 0.2, 11.45], [4.25, 1.51, 11.99], [2.25, 2.63, 12.15], [7.84, 0.73, 12.3], [2.79, 6.32, 12.31], [6.31, 4.3, 13.47], [7.31, 6.61, 13.57], [1.61, 7.54, 13.94], [0.14, 4.53, 14.62], [5.24, 7.46, 14.72], [3.77, 4.44, 15.4], [6.21, 5.37, 15.76], [7.22, 7.68, 15.87], [2.58, 5.66, 17.03], [6.24, 3.07, 17.04], [3.7, 1.15, 17.24], [1.72, 2.32, 17.26], [3.79, 3.6, 17.89], [7.42, 4.9, 17.94], [5.0, 5.89, 18.0], [0.93, 7.55, 19.38], [7.21, 0.36, 19.44], [2.69, 1.66, 19.49], [4.77, 2.94, 20.12], [2.79, 4.11, 20.14], [0.25, 2.19, 20.35], [3.35, 7.78, 20.35], [6.86, 5.75, 21.52], [-0.28, 8.07, 21.62], [2.72, 0.82, 21.98], [0.69, 5.98, 22.67], [6.35, 0.74, 22.76], [4.32, 5.9, 23.45], [6.77, 6.83, 23.81], [0.18, 0.96, 23.91], [3.21, 7.22, 25.04], [6.75, 4.52, 25.06], [4.06, 2.62, 25.47], [2.17, 3.95, 25.4], [4.33, 5.11, 25.92], [-0.19, 6.28, 26.03], [5.56, 7.38, 26.01], [3.13, 0.94, 28.46], [0.85, 0.96, 27.58], [3.07, 3.42, 27.63], [5.29, 4.43, 28.13], [3.45, 5.82, 28.12], [0.52, 3.18, 28.37], [5.38, 1.27, 30.2], [6.97, 7.5, 30.16], [1.13, 1.3, 30.15], [3.0, 3.53, 30.28], [0.74, 5.63, 30.21], [3.03, 3.61, 45.18], [5.1, 1.45, 45.17], [7.01, 1.52, 44.48], [0.68, 7.51, 44.44], [3.08, 1.67, 44.48], [1.07, 3.52, 44.43], [1.03, 1.45, 43.93], [2.74, 7.68, 43.94], [1.97, 4.6, 42.88], [4.05, 2.44, 42.88], [1.95, 2.52, 42.22], [4.31, 0.38, 42.09], [6.1, 2.6, 42.22], [0.22, 0.38, 42.08], [-0.03, 2.45, 41.34], [2.25, 0.51, 41.34], [0.92, 5.66, 40.48], [2.92, 3.42, 40.47], [0.58, 7.74, 39.69], [7.32, 1.34, 39.65], [0.83, 3.63, 39.68], [3.27, 1.38, 39.64], [6.96, 3.42, 38.88], [1.2, 1.59, 38.87], [4.16, 2.55, 38.0], [1.88, 4.5, 37.99], [4.13, 0.5, 37.33], [2.18, 2.45, 37.1], [3.92, 4.64, 37.32], [1.83, 6.49, 37.09], [2.15, 0.4, 36.42], [0.07, 2.55, 36.43], [3.11, 3.61, 35.54], [5.11, 1.36, 35.53], [7.14, 1.56, 34.77], [0.81, 7.47, 34.71], [3.06, 1.57, 34.77], [1.1, 3.43, 34.71], [1.05, 1.4, 34.02], [2.81, 7.7, 34.0], [1.95, 4.55, 33.07], [4.14, 2.45, 33.06], [2.04, 2.49, 32.4], [4.38, 0.19, 32.22], [6.16, 2.5, 32.41], [0.31, 0.38, 32.33], [0.1, 2.38, 31.51], [2.28, 0.49, 31.54], [6.82, 7.7, 45.18], [0.74, 5.54, 45.17], [2.66, 5.61, 44.48], [5.03, 3.42, 44.44], [6.88, 5.76, 44.48], [4.86, 7.61, 44.43], [4.83, 5.54, 43.93], [7.1, 3.59, 43.94], [6.32, 0.51, 42.88], [-0.31, 6.53, 42.88], [5.75, 6.61, 42.22], [-0.05, 4.47, 42.09], [1.75, 6.69, 42.22], [4.02, 4.47, 42.08], [3.77, 6.53, 41.34], [6.04, 4.6, 41.34], [5.27, 1.57, 40.48], [6.72, 7.51, 40.47], [4.93, 3.65, 39.69], [2.97, 5.43, 39.65], [4.62, 7.72, 39.68], [7.07, 5.46, 39.64], [2.61, 7.51, 38.88], [5.0, 5.68, 38.87], [-0.2, 6.64, 38.0], [6.23, 0.41, 37.99], [-0.22, 4.59, 37.33], [5.98, 6.54, 37.1], [0.12, 0.56, 37.32], [6.18, 2.4, 37.09], [5.95, 4.49, 36.43], [3.88, 6.64, 36.42], [6.91, 7.69, 35.54], [0.75, 5.45, 35.54], [2.78, 5.66, 34.77], [5.16, 3.38, 34.72], [6.85, 5.65, 34.77], [4.9, 7.52, 34.7], [4.84, 5.47, 34.01], [7.16, 3.57, 34.01], [6.37, 0.43, 33.05], [-0.24, 6.5, 33.06], [5.85, 6.56, 32.44], [-0.1, 4.38, 32.25], [1.8, 6.61, 32.42], [4.18, 4.51, 32.19], [3.85, 6.47, 31.65], [6.08, 4.52, 31.66]], "relaxed_positions_A": [[5.01, 5.8, 6.66], [3.11, 3.16, 7.5], [5.43, 4.1, 8.32], [7.03, 5.81, 7.77], [1.71, 4.21, 9.08], [5.54, 1.68, 8.66], [2.64, 7.87, 9.24], [1.18, 0.81, 9.21], [3.16, 2.19, 9.84], [7.37, 3.02, 9.47], [4.41, 4.62, 10.28], [0.35, 6.11, 11.34], [6.15, 7.09, 11.35], [2.14, 0.2, 11.45], [4.25, 1.51, 11.99], [2.25, 2.63, 12.15], [7.84, 0.73, 12.3], [2.79, 6.32, 12.31], [6.31, 4.3, 13.47], [7.31, 6.61, 13.57], [1.61, 7.54, 13.94], [0.14, 4.53, 14.62], [5.24, 7.46, 14.72], [3.77, 4.44, 15.4], [6.21, 5.37, 15.76], [7.22, 7.68, 15.87], [2.58, 5.66, 17.03], [6.24, 3.07, 17.04], [3.7, 1.15, 17.24], [1.72, 2.32, 17.26], [3.79, 3.6, 17.89], [7.42, 4.9, 17.94], [5.0, 5.89, 18.0], [0.93, 7.55, 19.38], [7.21, 0.36, 19.44], [2.69, 1.66, 19.49], [4.77, 2.94, 20.12], [2.79, 4.11, 20.14], [0.25, 2.19, 20.35], [3.35, 7.78, 20.35], [6.86, 5.75, 21.52], [-0.28, 8.07, 21.62], [2.72, 0.82, 21.98], [0.69, 5.98, 22.67], [6.35, 0.74, 22.76], [4.32, 5.9, 23.45], [6.77, 6.83, 23.81], [0.18, 0.96, 23.91], [3.13, 7.12, 25.06], [6.77, 4.48, 25.05], [4.07, 2.51, 25.42], [2.19, 3.84, 25.25], [4.31, 5.02, 25.87], [-0.23, 6.3, 26.02], [5.55, 7.32, 26.04], [3.31, 1.0, 28.68], [1.12, 1.11, 27.32], [2.93, 3.24, 27.56], [5.19, 4.26, 28.08], [3.35, 5.67, 28.01], [0.45, 3.12, 28.32], [5.4, 1.31, 30.21], [7.12, 7.55, 30.14], [1.15, 1.31, 30.22], [2.89, 3.66, 30.32], [0.89, 5.63, 30.25], [3.07, 3.63, 45.23], [5.14, 1.47, 45.22], [7.06, 1.55, 44.53], [0.73, 7.53, 44.48], [3.13, 1.7, 44.53], [1.11, 3.55, 44.48], [1.08, 1.47, 43.98], [2.79, 7.71, 43.98], [2.02, 4.62, 42.93], [4.09, 2.47, 42.93], [2.0, 2.54, 42.26], [4.35, 0.41, 42.13], [6.15, 2.62, 42.26], [0.27, 0.41, 42.13], [0.02, 2.47, 41.38], [2.29, 0.53, 41.39], [0.96, 5.68, 40.52], [2.97, 3.45, 40.52], [0.62, 7.77, 39.74], [7.37, 1.37, 39.69], [0.87, 3.65, 39.73], [3.32, 1.4, 39.69], [7.01, 3.45, 38.92], [1.25, 1.61, 38.92], [4.2, 2.57, 38.04], [1.93, 4.52, 38.04], [4.18, 0.52, 37.38], [2.23, 2.47, 37.14], [3.96, 4.67, 37.37], [1.87, 6.51, 37.13], [2.22, 0.43, 36.45], [0.12, 2.57, 36.46], [3.16, 3.65, 35.58], [5.14, 1.4, 35.57], [7.16, 1.58, 34.78], [0.85, 7.52, 34.73], [3.1, 1.62, 34.79], [1.13, 3.45, 34.75], [1.1, 1.44, 34.06], [2.83, 7.73, 34.04], [2.01, 4.59, 33.12], [4.19, 2.5, 33.11], [2.1, 2.53, 32.46], [4.39, 0.23, 32.25], [6.2, 2.53, 32.45], [0.32, 0.41, 32.38], [0.16, 2.42, 31.55], [2.31, 0.54, 31.62], [6.87, 7.72, 45.23], [0.79, 5.56, 45.22], [2.71, 5.63, 44.53], [5.08, 3.45, 44.48], [6.93, 5.79, 44.53], [4.91, 7.64, 44.48], [4.88, 5.56, 43.98], [7.14, 3.62, 43.98], [6.37, 0.53, 42.93], [-0.26, 6.56, 42.93], [5.8, 6.63, 42.26], [0.0, 4.5, 42.13], [1.79, 6.71, 42.26], [4.07, 4.5, 42.13], [3.81, 6.56, 41.38], [6.09, 4.62, 41.39], [5.32, 1.59, 40.52], [6.76, 7.54, 40.52], [4.98, 3.68, 39.74], [3.02, 5.46, 39.69], [4.67, 7.74, 39.73], [7.12, 5.49, 39.69], [2.66, 7.53, 38.92], [5.04, 5.7, 38.92], [-0.15, 6.66, 38.04], [6.28, 0.43, 38.04], [-0.18, 4.61, 37.38], [6.02, 6.56, 37.14], [0.17, 0.58, 37.37], [6.23, 2.43, 37.13], [6.02, 4.52, 36.46], [3.93, 6.65, 36.45], [6.93, 7.72, 35.57], [0.78, 5.5, 35.58], [2.8, 5.7, 34.79], [5.21, 3.42, 34.75], [6.89, 5.69, 34.78], [4.91, 7.56, 34.69], [4.88, 5.52, 34.03], [7.21, 3.58, 34.04], [6.37, 0.47, 33.08], [-0.19, 6.51, 33.09], [5.93, 6.58, 32.47], [-0.09, 4.43, 32.27], [1.85, 6.63, 32.47], [4.2, 4.56, 32.22], [3.89, 6.54, 31.73], [6.1, 4.55, 31.73]], "largest_force_eV_per_A": 0.059}, "notes_on_the_results": {"warnings": ["The slab of V₂Se₉ carries a field, by which its levels are put 0.32 eV lower at the interface than in its middle. The values are less sure for that.", "Alone, the slab of V₂Se₉ has states deep in its gap, as a face that isn't fully reconstructed does. Its bare levels, the dipole and the work may therefore be far from a real surface's, and so may the line-up where the crystals hardly bond.", "The joined cell has rearranged, moving an atom of Se in V₂Se₉ by 2.1 Å, and another search could end elsewhere."]}, "run_times": ["structure search with the learned potential PET-MAD and D3 (162 atoms): 545 s on 16 vCPUs (AMD EPYC).", "r²SCAN+rVV10 potentials and edges of a bulk crystal in our DFT code (22 atoms): 25 s on 16 vCPUs (Intel Xeon).", "HSE06 band edges of a bulk crystal in our DFT code (22 atoms): 12 s on 60 vCPUs (AMD EPYC).", "r²SCAN+rVV10 relaxation of a slab in our DFT code, 5 runs (66 to 162 atoms): 183 to 600 s each on 16 vCPUs (Intel Xeon).", "r²SCAN+rVV10 single point of a slab in our DFT code, 5 runs (66 to 162 atoms): 99 to 518 s each on 16 vCPUs (Intel Xeon)."]}